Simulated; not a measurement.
{"property": "migration barrier, by several methods", "host": "GaP", "host_structure": "zinc-blende", "defect": "interstitial Br", "charge": 1, "unpaired_electrons": 0, "definition": "The highest point of the lowest path that was found on which the guest can travel without end in at least one direction, counted from the defect's lowest form (a form is a relaxed local minimum), at a fixed charge and spin. As for diffusion in equilibrium, the path needn't pass through that form, though a guest that starts there has to get out of it first. The guest may take a host atom's site while that atom stays beside it (within 3.3 Å for the lowest form, unless the path has a lower one, and about 4.7 Å on the way, or 0.3 Å more in the larger cell). It leaves out the energy to form the defect, and any trapping at others. That path is r²SCAN's, for travel in all three dimensions. A rough first look in r²SCAN tried the charges +1 and −1. This one was taken as the lowest of those over part of the gap. It needn't be the stable one at a given Fermi level.", "in_every_method": "The structures are r²SCAN's, in fixed supercells on the host's r²SCAN lattice, and the other methods' values are at those. A method shares the doubts of those that it builds on. There is no zero-point, thermal or spin–orbit term, and the two functionals have no added dispersion term. The values are for supercells with no spin polarisation, and a state with opposite moments on two parts of the defect can be lower. A charged cell has a uniform background, and no correction, which would nearly cancel in a barrier.", "check_against_measurements": "The measured barriers were of guests and vacancies, mostly in silicon, all under 2.1 eV, and none of a halogen. RPA+ and CCSD(T) came no nearer than r²SCAN. The search can miss a lower form or path, which no later method would mend, and a measured barrier can include trapping or be along a harder direction.", "methods": [{"method": "r²SCAN", "program": "dft", "how": "Plane-wave PAW DFT, on the host's r²SCAN lattice, with the supercell fixed and all atoms free. Forms were relaxed from many starts and joined by climbing-image elastic bands, in r²SCAN at 420 eV, in 64 sites with 2×2×2 k-points. The search then went on from its low forms and hops in 216 sites with one mean-value k-point. In all it took 55 relaxations and 33 bands in r²SCAN. r²SCAN's barrier is from single points on the deciding structures, at 520 eV with 2×2×2 k-points. Those runs were made earlier, and aren't among the times below.", "known_error": "It missed 20 measured barriers in covalent semiconductors by 0.11 eV on average (at worst 0.75 too low).", "barrier_eV": 1.06}, {"method": "HSE06", "program": "dft", "how": "r²SCAN's value, plus the change from r²SCAN to HSE06 in self-consistent single points, in 64 sites at 520 eV with 2×2×2 k-points.", "known_error": "It missed 20 measured barriers in covalent semiconductors by 0.14 eV on average (at worst 0.76 too low).", "barrier_eV": 1.09}, {"method": "RPA+ on r²SCAN's orbitals", "program": "dft", "how": "r²SCAN's value, plus the change from r²SCAN to exact exchange with random-phase correlation and a local short-range correction, evaluated once on r²SCAN's orbitals. That is for the whole cell of 64 sites at 500 eV, without the cores' correlation, at the one k-point (½, ½, 0).", "known_error": "It missed 19 measured barriers in covalent semiconductors by 0.11 eV on average (at worst 0.78 too low). Another k-point moved its change by up to 0.24 eV in a test with a small gap, and by 0.03 or less in four others.", "barrier_eV": 1.03, "each_run_with_its_scf": ["17.2 minutes on 32 vCPUs, with 20 GiB", "15.7 minutes on 32 vCPUs, with 20 GiB"]}, {"method": "RPA+ on HSE06's orbitals", "program": "dft", "how": "HSE06's value, plus the change from HSE06 to exact exchange with random-phase correlation and a local short-range correction, evaluated once on HSE06's orbitals. That is for the whole cell of 64 sites at 500 eV, without the cores' correlation, at the one k-point (½, ½, 0).", "known_error": "It missed 20 measured barriers in covalent semiconductors by 0.11 eV on average (at worst 0.77 too low). Other k-points moved its change by up to 0.05 eV in five hops in Si and Ge.", "barrier_eV": 1.07, "each_run_with_its_scf": ["18.4 minutes on 32 vCPUs, with 25 GiB", "17.7 minutes on 32 vCPUs, with 25 GiB"]}, {"method": "CCSD(T) embedded in RPA+", "program": "dft", "how": "The value in RPA+ on HSE06's orbitals, plus the change when coupled cluster with singles, doubles and perturbative triples replaces it for 62 electrons on and around 1 Br, 2 P and 4 Ga, in the same cell and at the same k-point. It keeps about 8 to 11 virtual natural orbitals for each occupied one, with an MP2 correction for more. The rest of the crystal stays in RPA+.", "known_error": "It missed 20 measured barriers in covalent semiconductors by 0.11 eV on average (at worst 0.73 too low). A larger region or more virtual orbitals moved it by up to 0.03 eV in five simple closed-shell hops.", "doubts": ["Some of these results are doubtful; see the notes after them."], "barrier_eV": 1.08, "each_run_with_its_scf_and_rpa": ["47.2 minutes on 32 vCPUs, with 42 GiB", "47.6 minutes on 32 vCPUs, with 42 GiB"], "notes_on_the_results": {"doubts": ["The region's orbitals weren't clearly set apart from the rest in both structures, so the two regions may not be alike."]}}], "warnings_in_those_runs": {"correlation_precision": "With these settings, the correlated method runs partly below double precision."}, "structures": {"about": "r²SCAN's places in the smaller cell, in Å, of the atoms near the change, at the minimum and then at the saddle, where like atoms are paired by nearness. The saddle needn't lie beside the minimum, so the arrows needn't show a single hop, and an atom's periodic image may be nearer to the guest than the place that is shown. A star marks CCSD(T)'s region.", "unit_cell_ang": [[5.451, 0.0, 0.0], [0.0, 5.451, 0.0], [0.0, 0.0, 5.451]], "supercell_ang": [[0.0, 0.0, 10.902], [10.902, 0.0, 0.0], [0.0, 10.902, 0.0]], "atoms": ["Br* 0.00 0.00 0.00 → -0.08 -0.21 0.79", "P* -0.34 1.56 1.55 → 0.13 1.94 1.01", "Ga* 1.60 2.46 2.45 → 1.67 2.57 2.54", "Ga* -1.44 2.62 -0.33 → -1.39 2.65 -0.52", "Ga* 2.03 -0.85 -0.86 → 1.84 -0.75 -0.73", "Ga* -1.44 -0.32 2.61 → -1.61 -0.75 2.72", "P* 0.19 -1.95 -1.96 → 0.13 -1.86 -1.86", "P 0.09 3.75 3.74 → 0.14 3.81 3.79", "P -2.58 -1.70 1.02 → -2.73 -1.86 1.01", "P -2.58 1.03 -1.71 → -2.57 1.00 -1.69"]}, "run_times": ["r²SCAN single point, in the DFT code, 2 runs (65 atoms): 14 to 20 s each on 16 vCPUs (AMD EPYC).", "HSE06 single point, in the DFT code, 2 runs (65 atoms): 116 to 127 s each on 16 vCPUs (AMD EPYC).", "RPA+ single point on r²SCAN's orbitals, in the DFT code, 2 runs (65 atoms): 945 to 1,033 s each on 32 vCPUs (AMD EPYC).", "RPA+ single point on HSE06's orbitals, in the DFT code, 2 runs (65 atoms): 1,063 to 1,105 s each on 32 vCPUs (AMD EPYC).", "CCSD(T) within RPA+ single point on HSE06's orbitals, in the DFT code, 2 runs (65 atoms): 2,835 to 2,857 s each on 32 vCPUs (AMD EPYC)."]}